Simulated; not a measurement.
{"formula": "Ca5SbP2", "space_group": "I4/mcm", "property": "band gap", "method": {"name": "HSE06, without phonons or spin–orbit coupling, but for the values that name the coupling", "program": "dft", "known_error": "We have no test on such magnets, and in our tests on 44 magnetic insulators of 3d metals HSE06 missed the measured gap by 0.7 eV on average."}, "notes": ["Whether the gap is direct is judged in the zone of the magnetic cell, which is twice as large as the crystal's primitive cell and folds its bands.", "That is with the moments along c, and is only an estimate, since a magnet's band edges may be other states in the two methods.", "The remaining notes are on the crystal's structure and ground state.", "r²SCAN+rVV10 can choose the wrong magnetic order, or give one to a crystal that really has none."], "values": {"band_gap_eV": 0.79, "gap_type": "indirect", "least_direct_gap_eV": 0.99, "band_gap_with_spin_orbit_eV": 0.79}, "structure": {"cell": {"a": 7.919, "c": 13.588}, "sites": [["Ca", "4c", 0, 0, 0], ["Ca", "16l", 0.1508, 0.6508, 0.1322], ["Sb", "4a", 0, 0, 0.25], ["P", "8h", 0.3423, 0.8423, 0]], "relaxed_in": "r²SCAN+rVV10", "starting_structure": "a guess, made by putting other elements into another crystal's structure, and relaxing or resizing it with learned potentials"}, "ground_state": {"method": "r²SCAN+rVV10", "program": "dft", "energy_above_hull_meV_per_atom": 0, "band_gap_eV": 0.65, "band_gap_with_spin_orbit_eV": 0.65, "magnetic_order": "antiferromagnetic"}, "notes_on_the_results": {"notes": ["Spin–orbit coupling doesn't change the gap in r²SCAN+rVV10 on this structure, and so is taken not to change HSE06's.", "The remaining notes are on the crystal's structure and ground state.", "Each spin is spread over several atoms or lies between them. The spin density's absolute value adds up to 0.90 μB per formula unit, and the moments within atomic spheres, without their signs, to 0.17. The state that counts as parallel spins has a net moment of 1.00 μB per formula unit."]}, "run_times": {"this_property": ["HSE06 single point with band energies (32 atoms, 8 k-points, bands at 5 k-points, spin-polarised): 9.0 min on 32 vCPUs (Intel Xeon)."]}}